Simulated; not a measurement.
{"material": "P-3m1 MgBe₂N₂(10-11) on C2/m Ga₂O₃(100)", "family": "junctions of semiconductors and insulators", "design": {"substrate": "Ga2O3", "film": "MgBe2N2", "fit": 1}, "method": "One abrupt interface between two stoichiometric slabs in vacuum, at 0 K, with the film strained to the substrate. Indices are on the axes of each space group's standard setting. Each crystal was relaxed beforehand in r²SCAN+rVV10 in VASP. The learned potential PET-MAD ranked its faces and endings, and with D3 chose the arrangement, and but for magnetic metals and some other magnets set the film's thinning and inner displacements and each slab's far face, which DFT holds as they are. r²SCAN+rVV10 in our DFT code (PAW, 480 eV, dipole correction) relaxed up to 6 Å on each side of the interface, and the same atoms of each slab alone, for up to three pairs of endings. The values are those of the pair with the highest work of separation less the cost of its two cuts, which is the potential's less what the bare slabs gain in DFT. Band edges are those of the unstrained bulk crystals in HSE06, plus any spin–orbit shift from r²SCAN in VASP, lined up by the atoms' potentials in each slab's middle, and followed to the interface along any field there.", "check_against_measurements": {"summary": "The valence offsets were compared with published measurements on 103 pairs, whatever face was measured, and the conduction offsets on 40, many of them derived from measured gaps. They were 0.91 and 0.93 eV off (root mean square). Half of the valence offsets were within 0.38 eV, but 19 missed by over 1 eV, and the worst by 3.9 eV. Sorted afterwards, those with a face that is said to be made neutral by a partly filled plane, or with a warning of a field, did no better than predicting no change, and those with a gap of over 6 eV were about 1.2 eV off. The work and the dipole are unchecked. About a fifth of the library was added after this comparison: most of its magnets, ordered alloys and semimetals, every crystal of over 24 atoms, and those with Pr, Nd or a noble gas.", "properties": {"valence offset": {"bar": "missed, with a mean error in a change of 0.92 eV, against a bar of 0.35 and 1.76 for predicting no change", "least_change_taken_as_resolved": "0.95 eV"}, "conduction offset": {"bar": "missed, with a mean error in a change of 0.70 eV, against a bar of 0.35 and 1.42 for predicting no change", "least_change_taken_as_resolved": "0.95 eV"}}}, "known_limit": "Our DFT code often warns that a k-mesh, which is shifted off Γ, lacks the crystal's symmetry. For 107 bulk crystals with that warning, the HSE06 gaps were within 0.1 eV of VASP's. Its effect on the slabs is untested.", "warnings": ["Nothing tests how far the two crystals would react in time, or whether this interface could be grown. Other faces, endings or oxygen contents can give very different values."], "substrate": {"formula": "Ga2O3", "space_group": "C2/m", "lattice_lengths_A": [12.235, 3.04, 5.807], "face": "(100)", "cells_in_the_ending": 1, "outer_planes_before_relaxing": "GaO₂, Ga at 1.0 Å, O₂ at 2.1 Å", "on_the_relaxed_bare_face": "each element's outermost atom lies at a depth of 0.0 Å for O and 0.3 Å for Ga", "hse06_gap_eV": 4.17, "r2scan_rvv10_gap_without_spin_orbit_coupling_eV": 2.97, "spin_orbit_coupling_included": true, "bare_ionisation_energy_eV": 8.14, "bare_electron_affinity_eV": 3.97}, "film": {"formula": "MgBe2N2", "space_group": "P-3m1", "lattice_lengths_A": [2.937, 2.937, 5.053], "face": "(10-11)", "cells_in_the_ending": 1, "outer_planes_before_relaxing": "Be, MgN₂ at 0.7 Å, Be at 1.3 Å, Be at 2.3 Å", "on_the_relaxed_bare_face": "each element's outermost atom lies at a depth of 0.0 Å for Be, 0.3 Å for N and 0.4 Å for Mg", "note": "The lattice lengths are the unstrained crystal's, and the bare levels the strained film's.", "hse06_gap_eV": 5.43, "r2scan_rvv10_gap_without_spin_orbit_coupling_eV": 4.77, "spin_orbit_coupling_included": false, "bare_ionisation_energy_eV": 5.02, "bare_electron_affinity_eV": -0.41}, "fit": "2 cells of MgBe₂N₂(10-11) on 2 of Ga₂O₃(100), with [1-210] along [010], in 35.3 Å² and 150 atoms; the film is strained by +3.5% and +2.6% in the plane and −1.2% along its normal", "values": {"valence_offset_eV": 2.43, "conduction_offset_eV": 3.69, "work_of_separation_J_per_m2": 1.75, "shortest_distance_across_A": 1.68, "interface_dipole_eV": -0.69, "alignment": "staggered (type II), with the lower conduction edge in Ga₂O₃ and the higher valence edge in MgBe₂N₂"}, "standard_errors": {}, "definitions": {"valence_offset_eV": "The film's valence edge less the substrate's.", "conduction_offset_eV": "The film's conduction edge less the substrate's.", "work_of_separation_J_per_m2": "The energy to part the interface into two relaxed slabs, with the film still strained.", "shortest_distance_across_A": "The shortest distance between an atom of the substrate and one of the film.", "interface_dipole_eV": "How far joining raises the film's levels against the substrate's, from where a common vacuum level puts them."}, "search": ["the learned potential PET-MAD, with D3's dispersion, relaxed 32 placings, and has a work of separation of 1.96 J/m² for this one", "Ga₂O₃ ends, before relaxing and in one cell of its face, in GaO₂, Ga at 1.0 Å, O₂ at 2.1 Å", "MgBe₂N₂ ends, before relaxing and in one cell of its face, in Be, MgN₂ at 0.7 Å, Be at 1.3 Å, Be at 2.3 Å"], "other_endings": [], "bonding": "shortest distance across 1.68 Å (Be–O, the film's atom first); contacts within 1.17 times their covalent radii and 0.7 Å of both atoms' shortest: Be–O 5.7 per nm² at 1.68 Å, N–Ga 5.7 per nm² at 2.06 Å, Mg–O 5.7 per nm² at 2.10 Å", "structure": {"cell_A": [[3.04, 0.0, 0.0], [0.0, 11.614, 0.0], [0.0, 0.0, 51.2]], "symbols": "O O Ga Ga O O Ga Ga O O O O Ga Ga O O Ga Ga O O O O Ga Ga O O Ga Ga O O O O Ga Ga O O Ga Ga O O O O Ga Ga O O Ga Ga O O O O Ga Ga O O Ga Ga O O O O Ga Ga O O Ga Ga O O O O Ga Ga O O Ga Ga O O Be N Mg N Be Be N Mg N Be Be N Mg N Be Be N Mg N Be Be N Mg N Be Be N Mg N Be Be N Mg N Be Be N Mg N Be Be N Mg N Be Be N Mg N Be Be N Mg N Be Be N Mg N Be Be N Mg N Be Be N Mg N Be", "substrate_atoms": 80, "positions_from_the_learned_potential_A": [[1.52, 1.22, 6.66], [1.52, 4.52, 6.68], [3.04, 5.78, 6.94], [1.52, 2.87, 7.54], [3.04, 2.85, 8.6], [3.04, 11.61, 8.83], [1.52, 5.77, 9.84], [3.04, 2.96, 10.55], [1.52, 4.15, 10.69], [1.52, 1.57, 10.75], [0.0, 2.75, 12.57], [3.04, 0.14, 12.66], [1.52, 1.35, 12.74], [0.0, 4.34, 13.55], [1.52, 4.3, 14.59], [1.52, 1.48, 14.67], [0.0, 1.44, 15.71], [1.52, 4.43, 16.52], [0.0, 5.64, 16.6], [0.0, 3.03, 16.69], [1.52, 4.21, 18.52], [1.52, 1.6, 18.6], [0.0, 2.81, 18.68], [1.52, 5.8, 19.49], [0.0, 5.76, 20.53], [0.0, 2.94, 20.61], [1.52, 2.9, 21.65], [3.04, 0.08, 22.46], [1.52, 1.29, 22.54], [1.52, 4.49, 22.63], [0.04, 5.67, 24.47], [2.95, 3.04, 24.57], [1.46, 4.25, 24.59], [2.8, 1.43, 25.43], [1.27, 1.4, 26.51], [1.48, 4.4, 26.53], [3.0, 4.39, 27.55], [1.12, 1.44, 28.42], [2.68, 2.79, 28.46], [2.7, 0.11, 28.57], [1.52, 7.03, 6.66], [1.52, 10.33, 6.68], [3.04, 11.58, 6.94], [1.52, 8.67, 7.54], [3.04, 8.66, 8.6], [3.04, 5.8, 8.83], [1.52, 11.58, 9.84], [3.04, 8.76, 10.55], [1.52, 9.96, 10.69], [1.52, 7.38, 10.75], [0.0, 8.56, 12.57], [3.04, 5.95, 12.66], [1.52, 7.16, 12.74], [0.0, 10.15, 13.55], [1.52, 10.11, 14.59], [1.52, 7.29, 14.67], [0.0, 7.25, 15.71], [1.52, 10.24, 16.52], [0.0, 11.45, 16.6], [0.0, 8.84, 16.69], [1.52, 10.01, 18.52], [1.52, 7.41, 18.6], [0.0, 8.62, 18.68], [1.52, 11.61, 19.49], [0.0, 11.56, 20.53], [0.0, 8.75, 20.61], [1.52, 8.71, 21.65], [3.04, 5.89, 22.46], [1.52, 7.1, 22.54], [1.52, 10.3, 22.63], [2.99, 11.47, 24.47], [0.09, 8.85, 24.57], [1.58, 10.06, 24.59], [0.24, 7.24, 25.43], [1.76, 7.21, 26.51], [1.56, 10.2, 26.53], [0.04, 10.2, 27.55], [1.92, 7.25, 28.42], [0.36, 8.6, 28.46], [0.34, 5.91, 28.57], [0.76, 7.89, 44.54], [2.28, 8.67, 44.27], [0.76, 10.43, 44.17], [0.76, 6.29, 43.95], [2.28, 7.03, 43.43], [2.28, 9.04, 42.54], [0.76, 9.86, 42.02], [2.28, 11.55, 41.87], [2.28, 7.44, 41.71], [0.76, 8.26, 41.2], [0.76, 10.22, 40.31], [2.28, 11.04, 39.78], [2.28, 6.93, 39.64], [0.76, 8.63, 39.5], [2.28, 9.45, 38.97], [2.28, 11.39, 38.07], [2.28, 6.4, 37.54], [0.76, 8.1, 37.4], [2.28, 9.8, 37.25], [0.76, 10.62, 36.72], [2.28, 6.76, 35.82], [0.76, 7.58, 35.29], [2.28, 9.28, 35.15], [0.76, 10.97, 35.01], [0.76, 5.99, 34.48], [0.71, 7.94, 33.58], [2.22, 8.74, 33.09], [0.72, 10.48, 32.93], [0.71, 6.36, 32.77], [2.18, 7.16, 32.23], [2.14, 9.19, 31.41], [0.68, 9.97, 30.94], [0.69, 5.75, 30.61], [2.07, 7.59, 30.5], [0.56, 8.52, 30.11], [2.28, 2.09, 44.54], [0.76, 2.86, 44.27], [2.28, 4.63, 44.17], [2.28, 0.48, 43.95], [0.76, 1.22, 43.43], [0.76, 3.23, 42.54], [2.28, 4.05, 42.02], [0.76, 5.74, 41.87], [0.76, 1.64, 41.71], [2.28, 2.46, 41.2], [2.28, 4.41, 40.31], [0.76, 5.23, 39.78], [0.76, 1.12, 39.64], [2.28, 2.82, 39.5], [0.76, 3.64, 38.97], [0.76, 5.58, 38.07], [0.76, 0.6, 37.54], [2.28, 2.3, 37.4], [0.76, 3.99, 37.25], [2.28, 4.82, 36.72], [0.76, 0.95, 35.82], [2.28, 1.77, 35.29], [0.76, 3.47, 35.15], [2.28, 5.17, 35.01], [2.28, 0.18, 34.48], [2.33, 2.13, 33.58], [0.82, 2.94, 33.09], [2.32, 4.67, 32.93], [2.33, 0.55, 32.78], [0.86, 1.36, 32.23], [0.9, 3.38, 31.41], [2.36, 4.16, 30.94], [2.35, 11.56, 30.61], [0.97, 1.78, 30.5], [2.48, 2.72, 30.12]], "relaxed_positions_A": [[1.52, 1.22, 6.66], [1.52, 4.52, 6.68], [3.04, 5.78, 6.94], [1.52, 2.87, 7.54], [3.04, 2.85, 8.6], [3.04, 11.61, 8.83], [1.52, 5.77, 9.84], [3.04, 2.96, 10.55], [1.52, 4.15, 10.69], [1.52, 1.57, 10.75], [0.0, 2.75, 12.57], [3.04, 0.14, 12.66], [1.52, 1.35, 12.74], [0.0, 4.34, 13.55], [1.52, 4.3, 14.59], [1.52, 1.48, 14.67], [0.0, 1.44, 15.71], [1.52, 4.43, 16.52], [0.0, 5.64, 16.6], [0.0, 3.03, 16.69], [1.52, 4.21, 18.52], [1.52, 1.6, 18.6], [0.0, 2.81, 18.68], [1.52, 5.8, 19.49], [0.0, 5.76, 20.53], [0.0, 2.94, 20.61], [1.52, 2.9, 21.65], [3.04, 0.08, 22.46], [1.52, 1.29, 22.54], [1.52, 4.49, 22.63], [0.05, 5.67, 24.45], [2.94, 3.04, 24.54], [1.45, 4.24, 24.61], [2.79, 1.44, 25.44], [1.26, 1.41, 26.49], [1.48, 4.4, 26.52], [3.0, 4.39, 27.56], [1.1, 1.45, 28.44], [2.66, 2.79, 28.43], [2.68, 0.11, 28.55], [1.52, 7.03, 6.66], [1.52, 10.33, 6.68], [3.04, 11.58, 6.94], [1.52, 8.67, 7.54], [3.04, 8.66, 8.6], [3.04, 5.8, 8.83], [1.52, 11.58, 9.84], [3.04, 8.76, 10.55], [1.52, 9.96, 10.69], [1.52, 7.38, 10.75], [0.0, 8.56, 12.57], [3.04, 5.95, 12.66], [1.52, 7.16, 12.74], [0.0, 10.15, 13.55], [1.52, 10.11, 14.59], [1.52, 7.29, 14.67], [0.0, 7.25, 15.71], [1.52, 10.24, 16.52], [0.0, 11.45, 16.6], [0.0, 8.84, 16.69], [1.52, 10.01, 18.52], [1.52, 7.41, 18.6], [0.0, 8.62, 18.68], [1.52, 11.61, 19.49], [0.0, 11.56, 20.53], [0.0, 8.75, 20.61], [1.52, 8.71, 21.65], [3.04, 5.89, 22.46], [1.52, 7.1, 22.54], [1.52, 10.3, 22.63], [2.99, 11.48, 24.45], [0.1, 8.84, 24.54], [1.59, 10.05, 24.61], [0.25, 7.24, 25.44], [1.78, 7.22, 26.49], [1.56, 10.2, 26.52], [0.04, 10.2, 27.56], [1.94, 7.25, 28.44], [0.38, 8.6, 28.43], [0.36, 5.92, 28.55], [0.76, 7.89, 44.54], [2.28, 8.66, 44.28], [0.76, 10.43, 44.18], [0.76, 6.29, 43.96], [2.28, 7.03, 43.43], [2.28, 9.03, 42.55], [0.76, 9.85, 42.03], [2.28, 11.55, 41.87], [2.28, 7.44, 41.72], [0.76, 8.26, 41.21], [0.76, 10.21, 40.32], [2.28, 11.03, 39.79], [2.28, 6.93, 39.65], [0.76, 8.62, 39.5], [2.28, 9.44, 38.97], [2.28, 11.39, 38.07], [2.28, 6.4, 37.54], [0.76, 8.1, 37.4], [2.28, 9.8, 37.26], [0.76, 10.62, 36.73], [2.28, 6.75, 35.83], [0.76, 7.57, 35.3], [2.28, 9.27, 35.16], [0.76, 10.97, 35.01], [0.76, 5.99, 34.48], [0.71, 7.94, 33.58], [2.22, 8.74, 33.07], [0.72, 10.48, 32.94], [0.71, 6.36, 32.75], [2.19, 7.16, 32.24], [2.14, 9.19, 31.41], [0.67, 9.98, 30.92], [0.7, 5.75, 30.61], [2.07, 7.59, 30.46], [0.57, 8.53, 30.1], [2.28, 2.08, 44.54], [0.76, 2.85, 44.28], [2.28, 4.62, 44.18], [2.28, 0.48, 43.96], [0.76, 1.22, 43.43], [0.76, 3.22, 42.55], [2.28, 4.04, 42.03], [0.76, 5.74, 41.87], [0.76, 1.63, 41.72], [2.28, 2.45, 41.21], [2.28, 4.41, 40.32], [0.76, 5.23, 39.79], [0.76, 1.12, 39.65], [2.28, 2.82, 39.5], [0.76, 3.64, 38.97], [0.76, 5.58, 38.07], [0.76, 0.59, 37.54], [2.28, 2.29, 37.4], [0.76, 3.99, 37.26], [2.28, 4.81, 36.73], [0.76, 0.95, 35.83], [2.28, 1.77, 35.3], [0.76, 3.47, 35.16], [2.28, 5.16, 35.01], [2.28, 0.18, 34.48], [2.33, 2.13, 33.58], [0.82, 2.93, 33.07], [2.32, 4.67, 32.94], [2.33, 0.55, 32.75], [0.85, 1.35, 32.24], [0.9, 3.38, 31.41], [2.37, 4.17, 30.92], [2.34, 11.56, 30.61], [0.97, 1.79, 30.46], [2.47, 2.72, 30.1]], "largest_force_eV_per_A": 0.074}, "run_times": ["structure search with the learned potential PET-MAD and D3 (150 atoms): 257 s on 16 vCPUs (AMD EPYC).", "r²SCAN+rVV10 potentials and edges of a bulk crystal in our DFT code, 2 runs (5 to 10 atoms): 4 to 6 s each on 16 vCPUs (AMD EPYC).", "HSE06 band edges of a bulk crystal in our DFT code, 2 runs (5 to 10 atoms): 5 to 10 s each on 16 vCPUs (AMD EPYC).", "r²SCAN+rVV10 relaxation of a slab in our DFT code, 3 runs (70 to 150 atoms): 54 to 454 s each on 16 vCPUs (AMD EPYC).", "r²SCAN+rVV10 single point of a slab in our DFT code, 3 runs (70 to 150 atoms): 17 to 120 s each on 16 vCPUs (AMD EPYC)."]}